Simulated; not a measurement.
{"material": "P-3m1 CaCd₂P₂(0001) on R-3 BaSnF₆(11-20)", "family": "junctions of semiconductors and insulators", "design": {"substrate": "BaSnF6", "film": "CaCd2P2", "fit": 1}, "method": "One abrupt interface between two stoichiometric slabs in vacuum, at 0 K, with the film strained to the substrate. Indices are on the axes of each space group's standard setting. Each crystal was relaxed beforehand in r²SCAN+rVV10 in VASP. The learned potential PET-MAD ranked its faces and endings, and with D3 chose the arrangement, and but for magnetic metals and some other magnets set the film's thinning and inner displacements and each slab's far face, which DFT holds as they are. r²SCAN+rVV10 in our DFT code (PAW, 480 eV, dipole correction) relaxed up to 6 Å on each side of the interface, and the same atoms of each slab alone, for up to three pairs of endings. The values are those of the pair with the highest work of separation less the cost of its two cuts, which is the potential's less what the bare slabs gain in DFT. Band edges are those of the unstrained bulk crystals in HSE06, plus any spin–orbit shift from r²SCAN in VASP, lined up by the atoms' potentials in each slab's middle, and followed to the interface along any field there.", "check_against_measurements": {"summary": "The valence offsets were compared with published measurements on 103 pairs, whatever face was measured, and the conduction offsets on 40, many of them derived from measured gaps. They were 0.91 and 0.93 eV off (root mean square). Half of the valence offsets were within 0.38 eV, but 19 missed by over 1 eV, and the worst by 3.9 eV. Sorted afterwards, those with a face that is said to be made neutral by a partly filled plane, or with a warning of a field, did no better than predicting no change, and those with a gap of over 6 eV were about 1.2 eV off. The work and the dipole are unchecked. About a fifth of the library was added after this comparison: most of its magnets, ordered alloys and semimetals, every crystal of over 24 atoms, and those with Pr, Nd or a noble gas.", "properties": {"valence offset": {"bar": "missed, with a mean error in a change of 0.92 eV, against a bar of 0.35 and 1.76 for predicting no change", "least_change_taken_as_resolved": "0.95 eV"}, "conduction offset": {"bar": "missed, with a mean error in a change of 0.70 eV, against a bar of 0.35 and 1.42 for predicting no change", "least_change_taken_as_resolved": "0.95 eV"}}}, "warnings": ["Nothing tests how far the two crystals would react in time, or whether this interface could be grown. Other faces, endings or oxygen contents can give very different values."], "substrate": {"formula": "BaSnF6", "space_group": "R-3", "lattice_lengths_A": [7.32, 7.32, 7.318], "face": "(11-20)", "cells_in_the_ending": 1, "outer_planes_before_relaxing": "F, F at 0.4 Å, F at 1.1 Å, BaSn at 1.5 Å", "on_the_relaxed_bare_face": "each element's outermost atom lies at a depth of 0.0 Å for F, 1.4 Å for Sn and 1.6 Å for Ba", "hse06_gap_eV": 7.75, "r2scan_rvv10_gap_without_spin_orbit_coupling_eV": 6.27, "spin_orbit_coupling_included": true, "bare_ionisation_energy_eV": 11.16, "bare_electron_affinity_eV": 3.41}, "film": {"formula": "CaCd2P2", "space_group": "P-3m1", "lattice_lengths_A": [4.277, 4.277, 7.011], "face": "(0001)", "cells_in_the_ending": 1, "outer_planes_before_relaxing": "Cd, P at 0.9 Å, Ca at 2.5 Å", "on_the_relaxed_bare_face": "each element's outermost atom lies at a depth of 0.0 Å for Cd, 0.6 Å for P and 2.4 Å for Ca", "note": "The lattice lengths are the unstrained crystal's, and the bare levels the strained film's.", "hse06_gap_eV": 1.62, "r2scan_rvv10_gap_without_spin_orbit_coupling_eV": 1.33, "spin_orbit_coupling_included": true, "bare_ionisation_energy_eV": 4.26, "bare_electron_affinity_eV": 2.64}, "fit": "6 cells of CaCd₂P₂(0001) on 3 of BaSnF₆(11-20), with [1-100] along [0001], in 92.8 Å² and 240 atoms; the film is strained by −1.2% and −1.2% in the plane and +0.9% along its normal", "values": {"valence_offset_eV": 6.96, "conduction_offset_eV": 0.83, "work_of_separation_J_per_m2": 0.32, "shortest_distance_across_A": 2.47, "interface_dipole_eV": 0.06, "alignment": "staggered (type II), with the lower conduction edge in BaSnF₆ and the higher valence edge in CaCd₂P₂"}, "standard_errors": {}, "definitions": {"valence_offset_eV": "The film's valence edge less the substrate's.", "conduction_offset_eV": "The film's conduction edge less the substrate's.", "work_of_separation_J_per_m2": "The energy to part the interface into two relaxed slabs, with the film still strained.", "shortest_distance_across_A": "The shortest distance between an atom of the substrate and one of the film.", "interface_dipole_eV": "How far joining raises the film's levels against the substrate's, from where a common vacuum level puts them."}, "search": ["the learned potential PET-MAD, with D3's dispersion, relaxed 32 placings, and has a work of separation of 0.56 J/m² for this one", "BaSnF₆ ends, before relaxing and in one cell of its face, in F, F at 0.4 Å, F at 1.1 Å, BaSn at 1.5 Å", "CaCd₂P₂ ends, before relaxing and in one cell of its face, in Cd, P at 0.9 Å, Ca at 2.5 Å"], "other_endings": [], "bonding": "shortest distance across 2.47 Å (Cd–F, the film's atom first); contacts within 1.17 times their covalent radii and 0.7 Å of both atoms' shortest: none", "structure": {"cell_A": [[3.659, 6.338, 0.0], [-10.981, 6.338, 0.0], [0.0, 0.0, 60.48]], "symbols": "F F F Ba Sn F F F F F F Ba Sn F F F F F F Ba Sn F F F F F F Ba Sn F F F F F F Ba Sn F F F F F F Ba Sn F F F F F F Ba Sn F F F F F F Ba Sn F F F F F F Ba Sn F F F F F F Ba Sn F F F F F F Ba Sn F F F F F F Ba Sn F F F F F F Ba Sn F F F F F F Ba Sn F F F F F F Ba Sn F F F Cd P Ca P Cd Cd P Ca P Cd Cd P Ca P Cd Cd P Ca P Cd Cd P Ca P Cd Cd P Ca P Cd Cd P Ca P Cd Cd P Ca P Cd Cd P Ca P Cd Cd P Ca P Cd Cd P Ca P Cd Cd P Ca P Cd Cd P Ca P Cd Cd P Ca P Cd Cd P Ca P Cd Cd P Ca P Cd Cd P Ca P Cd Cd P Ca P Cd Cd P Ca P Cd Cd P Ca P Cd Cd P Ca P Cd Cd P Ca P Cd Cd P Ca P Cd Cd P Ca P Cd", "substrate_atoms": 120, "positions_from_the_learned_potential_A": [[-5.25, 8.47, 7.35], [-6.45, 3.86, 7.66], [-5.06, 11.33, 8.34], [-6.08, 6.33, 8.92], [-4.3, 9.52, 8.7], [-3.48, 7.75, 9.14], [-5.79, 9.0, 9.91], [-3.37, 10.38, 10.26], [-9.48, 5.48, 11.02], [-2.09, 6.84, 11.44], [-4.34, 8.13, 12.09], [-1.84, 9.51, 12.46], [-8.54, 6.33, 12.54], [-4.2, 10.86, 12.94], [-6.46, 12.16, 13.61], [-2.71, 7.21, 14.02], [-5.22, 8.63, 14.68], [-6.36, 3.68, 15.1], [-8.61, 4.98, 15.77], [-6.1, 6.34, 16.18], [-4.27, 9.51, 16.18], [-3.59, 7.69, 16.6], [-5.85, 8.99, 17.27], [-6.98, 4.04, 17.68], [-5.83, 11.8, 18.34], [-2.09, 6.85, 18.76], [-4.34, 8.15, 19.43], [-1.83, 9.51, 19.76], [-8.54, 6.34, 19.81], [-7.87, 4.55, 20.31], [-10.11, 5.87, 20.93], [-2.74, 7.2, 21.35], [-5.27, 8.54, 22.01], [-2.79, 9.92, 22.47], [-5.06, 11.2, 23.3], [-6.19, 6.22, 23.34], [-4.35, 9.35, 23.54], [-3.56, 7.58, 23.99], [-5.84, 8.65, 24.62], [-3.39, 10.22, 25.04], [0.85, 2.13, 7.35], [-7.67, 10.2, 7.66], [1.04, 4.99, 8.34], [-7.3, 12.66, 8.92], [1.8, 3.18, 8.7], [-8.36, 7.75, 9.14], [0.31, 2.67, 9.91], [-8.25, 10.38, 10.26], [0.28, 5.48, 11.02], [-6.97, 6.84, 11.44], [-9.22, 8.13, 12.09], [-6.72, 9.51, 12.46], [1.22, 6.33, 12.54], [1.9, 4.52, 12.94], [-0.36, 5.83, 13.61], [-7.59, 7.21, 14.02], [0.88, 2.3, 14.68], [-7.58, 10.02, 15.1], [1.15, 4.98, 15.77], [3.66, 6.34, 16.18], [1.83, 3.17, 16.18], [-8.47, 7.69, 16.6], [0.26, 2.66, 17.27], [-8.2, 10.38, 17.68], [0.27, 5.47, 18.34], [-6.97, 6.85, 18.76], [-9.22, 8.15, 19.43], [-6.72, 9.51, 19.75], [1.22, 6.34, 19.82], [1.9, 4.55, 20.3], [-0.33, 5.84, 20.95], [-7.67, 7.18, 21.39], [0.92, 2.44, 22.2], [-7.54, 10.07, 22.42], [1.2, 5.09, 23.32], [0.07, 0.14, 23.35], [-9.01, 9.62, 23.64], [-8.41, 7.77, 24.07], [0.45, 2.86, 24.84], [-7.89, 10.61, 24.98], [-0.37, 8.47, 7.35], [-1.57, 3.86, 7.66], [-3.84, 4.99, 8.34], [-1.2, 6.33, 8.92], [-3.08, 3.18, 8.7], [-2.26, 1.41, 9.14], [-4.57, 2.67, 9.91], [-2.15, 4.04, 10.26], [-4.6, 5.48, 11.02], [2.79, 6.84, 11.44], [0.54, 8.13, 12.09], [-0.62, 3.17, 12.46], [-3.66, 6.33, 12.54], [-2.98, 4.52, 12.94], [-5.24, 5.83, 13.61], [-1.49, 0.87, 14.02], [-0.34, 8.63, 14.68], [-1.48, 3.68, 15.1], [-3.73, 4.98, 15.77], [-1.22, 6.34, 16.18], [-3.05, 3.17, 16.18], [1.29, 7.69, 16.6], [-0.97, 8.99, 17.27], [-2.1, 4.04, 17.68], [-4.61, 5.47, 18.34], [-0.87, 0.51, 18.76], [-3.12, 1.81, 19.43], [-0.62, 3.19, 19.76], [-3.66, 6.34, 19.81], [-2.97, 4.55, 20.31], [-5.23, 5.82, 20.92], [-1.51, 0.89, 21.36], [-0.26, 8.59, 22.18], [-1.5, 3.73, 22.55], [-3.92, 4.87, 23.24], [-1.26, 6.37, 23.37], [-3.01, 3.16, 23.68], [-2.1, 1.47, 24.21], [-0.79, 8.79, 24.83], [-2.19, 4.35, 25.07], [1.58, 5.1, 53.13], [-6.96, 11.44, 52.56], [-8.18, 9.33, 50.77], [1.58, 5.1, 49.09], [-6.96, 11.44, 48.24], [1.58, 5.1, 46.3], [-6.96, 11.44, 45.43], [-8.18, 9.33, 43.74], [1.58, 5.1, 42.05], [-6.96, 11.44, 41.17], [1.58, 5.1, 39.23], [-6.96, 11.44, 38.36], [-8.18, 9.33, 36.66], [1.58, 5.1, 34.97], [-6.96, 11.44, 34.1], [1.58, 5.1, 32.16], [-6.96, 11.43, 31.34], [-8.22, 9.32, 29.61], [1.53, 5.1, 27.94], [-7.02, 11.33, 27.24], [-2.08, 7.22, 53.13], [0.36, 7.22, 52.56], [-0.86, 5.1, 50.77], [-2.08, 7.21, 49.09], [0.36, 7.21, 48.24], [-2.08, 7.21, 46.3], [0.36, 7.22, 45.43], [-0.86, 5.1, 43.74], [-2.08, 7.21, 42.05], [0.36, 7.21, 41.17], [-2.08, 7.21, 39.23], [0.36, 7.22, 38.36], [-0.86, 5.1, 36.66], [-2.08, 7.21, 34.97], [0.36, 7.21, 34.1], [-2.08, 7.21, 32.16], [0.35, 7.22, 31.35], [-0.86, 5.11, 29.62], [-2.07, 7.2, 27.82], [0.38, 7.26, 27.27], [-2.08, 2.99, 53.13], [0.36, 2.99, 52.56], [-0.86, 0.88, 50.77], [-2.08, 2.99, 49.09], [0.36, 2.99, 48.24], [-2.08, 2.99, 46.3], [0.36, 2.99, 45.43], [-0.86, 0.88, 43.74], [-2.08, 2.99, 42.05], [0.36, 2.99, 41.17], [-2.08, 2.99, 39.23], [0.36, 2.99, 38.36], [-0.86, 0.88, 36.66], [-2.08, 2.99, 34.97], [0.36, 2.99, 34.1], [-2.08, 2.99, 32.16], [0.36, 2.99, 31.34], [-0.85, 0.85, 29.61], [-2.07, 2.97, 28.07], [0.32, 2.99, 27.19], [-5.74, 9.33, 53.13], [-3.3, 9.33, 52.56], [-4.52, 7.21, 50.77], [-5.74, 9.33, 49.09], [-3.3, 9.33, 48.24], [-5.74, 9.33, 46.3], [-3.3, 9.33, 45.43], [-4.52, 7.21, 43.74], [-5.74, 9.33, 42.05], [-3.3, 9.33, 41.17], [-5.74, 9.33, 39.23], [-3.3, 9.33, 38.36], [-4.52, 7.21, 36.66], [-5.74, 9.33, 34.97], [-3.3, 9.33, 34.1], [-5.74, 9.33, 32.16], [-3.3, 9.33, 31.33], [-4.49, 7.21, 29.59], [-5.72, 9.32, 28.03], [-3.28, 9.35, 27.2], [-5.74, 5.1, 53.13], [-3.3, 5.1, 52.56], [-4.52, 2.99, 50.77], [-5.74, 5.1, 49.09], [-3.3, 5.1, 48.24], [-5.74, 5.1, 46.3], [-3.3, 5.1, 45.43], [-4.52, 2.99, 43.74], [-5.74, 5.1, 42.05], [-3.3, 5.1, 41.17], [-5.74, 5.1, 39.23], [-3.3, 5.1, 38.36], [-4.52, 2.99, 36.66], [-5.74, 5.1, 34.97], [-3.3, 5.1, 34.1], [-5.74, 5.1, 32.16], [-3.3, 5.1, 31.34], [-4.54, 3.01, 29.6], [-5.71, 5.16, 27.83], [-3.26, 5.05, 27.2], [-9.4, 7.22, 53.13], [-6.96, 7.22, 52.56], [-8.18, 5.1, 50.77], [-9.4, 7.21, 49.09], [-6.96, 7.21, 48.24], [-9.4, 7.21, 46.3], [-6.96, 7.22, 45.43], [-8.18, 5.1, 43.74], [-9.4, 7.21, 42.05], [-6.96, 7.21, 41.17], [-9.4, 7.21, 39.23], [-6.96, 7.22, 38.36], [-8.18, 5.1, 36.66], [-9.4, 7.21, 34.97], [-6.96, 7.21, 34.1], [-9.4, 7.21, 32.16], [-6.96, 7.21, 31.33], [-8.17, 5.11, 29.58], [-9.45, 7.16, 27.76], [-6.98, 7.28, 27.28]], "relaxed_positions_A": [[-5.25, 8.47, 7.35], [-6.45, 3.86, 7.66], [-5.06, 11.33, 8.34], [-6.08, 6.33, 8.92], [-4.3, 9.52, 8.7], [-3.48, 7.75, 9.14], [-5.79, 9.0, 9.91], [-3.37, 10.38, 10.26], [-9.48, 5.48, 11.02], [-2.09, 6.84, 11.44], [-4.34, 8.13, 12.09], [-1.84, 9.51, 12.46], [-8.54, 6.33, 12.54], [-4.2, 10.86, 12.94], [-6.46, 12.16, 13.61], [-2.71, 7.21, 14.02], [-5.22, 8.63, 14.68], [-6.36, 3.68, 15.1], [-8.61, 4.98, 15.77], [-6.1, 6.34, 16.18], [-4.27, 9.51, 16.18], [-3.59, 7.69, 16.6], [-5.85, 8.99, 17.27], [-6.98, 4.04, 17.68], [-5.83, 11.8, 18.34], [-2.09, 6.85, 18.76], [-4.34, 8.15, 19.43], [-1.82, 9.5, 19.88], [-8.54, 6.34, 19.83], [-7.87, 4.54, 20.26], [-10.11, 5.86, 20.93], [-2.7, 7.19, 21.34], [-5.23, 8.56, 21.96], [-2.81, 9.93, 22.41], [-5.07, 11.22, 23.2], [-6.18, 6.21, 23.47], [-4.36, 9.38, 23.53], [-3.58, 7.6, 23.93], [-5.9, 8.69, 24.51], [-3.4, 10.29, 24.97], [0.85, 2.13, 7.35], [-7.67, 10.2, 7.66], [1.04, 4.99, 8.34], [-7.3, 12.66, 8.92], [1.8, 3.18, 8.7], [-8.36, 7.75, 9.14], [0.31, 2.67, 9.91], [-8.25, 10.38, 10.26], [0.28, 5.48, 11.02], [-6.97, 6.84, 11.44], [-9.22, 8.13, 12.09], [-6.72, 9.51, 12.46], [1.22, 6.33, 12.54], [1.9, 4.52, 12.94], [-0.36, 5.83, 13.61], [-7.59, 7.21, 14.02], [0.88, 2.3, 14.68], [-7.58, 10.02, 15.1], [1.15, 4.98, 15.77], [3.66, 6.34, 16.18], [1.83, 3.17, 16.18], [-8.47, 7.69, 16.6], [0.26, 2.66, 17.27], [-8.2, 10.38, 17.68], [0.27, 5.47, 18.34], [-6.97, 6.85, 18.76], [-9.22, 8.15, 19.43], [-6.71, 9.51, 19.85], [1.22, 6.35, 19.83], [1.9, 4.55, 20.25], [-0.33, 5.84, 20.94], [-7.62, 7.17, 21.36], [0.92, 2.41, 22.11], [-7.58, 10.05, 22.36], [1.17, 5.05, 23.25], [0.05, 0.12, 23.46], [-9.03, 9.58, 23.61], [-8.43, 7.72, 23.97], [0.4, 2.75, 24.72], [-7.93, 10.57, 24.91], [-0.37, 8.47, 7.35], [-1.57, 3.86, 7.66], [-3.84, 4.99, 8.34], [-1.2, 6.33, 8.92], [-3.08, 3.18, 8.7], [-2.26, 1.41, 9.14], [-4.57, 2.67, 9.91], [-2.15, 4.04, 10.26], [-4.6, 5.48, 11.02], [2.79, 6.84, 11.44], [0.54, 8.13, 12.09], [-0.62, 3.17, 12.46], [-3.66, 6.33, 12.54], [-2.98, 4.52, 12.94], [-5.24, 5.83, 13.61], [-1.49, 0.87, 14.02], [-0.34, 8.63, 14.68], [-1.48, 3.68, 15.1], [-3.73, 4.98, 15.77], [-1.22, 6.34, 16.18], [-3.05, 3.17, 16.18], [1.29, 7.69, 16.6], [-0.97, 8.99, 17.27], [-2.1, 4.04, 17.68], [-4.61, 5.47, 18.34], [-0.87, 0.51, 18.76], [-3.12, 1.81, 19.43], [-0.6, 3.18, 19.89], [-3.67, 6.34, 19.83], [-2.98, 4.54, 20.26], [-5.24, 5.82, 20.91], [-1.49, 0.88, 21.34], [-0.26, 8.62, 22.09], [-1.51, 3.73, 22.46], [-3.89, 4.91, 23.14], [-1.22, 6.4, 23.49], [-3.02, 3.19, 23.62], [-2.21, 1.44, 24.07], [-0.87, 8.87, 24.67], [-2.14, 4.34, 24.96], [1.58, 5.1, 53.18], [-6.96, 11.44, 52.6], [-8.17, 9.32, 50.81], [1.59, 5.1, 49.14], [-6.96, 11.44, 48.29], [1.58, 5.1, 46.35], [-6.96, 11.44, 45.47], [-8.18, 9.32, 43.78], [1.59, 5.1, 42.09], [-6.96, 11.44, 41.21], [1.58, 5.1, 39.28], [-6.96, 11.44, 38.4], [-8.18, 9.32, 36.71], [1.59, 5.1, 35.02], [-6.96, 11.44, 34.14], [1.58, 5.1, 32.21], [-6.96, 11.43, 31.34], [-8.19, 9.32, 29.66], [1.55, 5.09, 27.9], [-6.98, 11.35, 27.28], [-2.08, 7.21, 53.18], [0.36, 7.21, 52.6], [-0.85, 5.1, 50.81], [-2.07, 7.21, 49.14], [0.37, 7.21, 48.29], [-2.08, 7.21, 46.35], [0.36, 7.21, 45.47], [-0.86, 5.1, 43.78], [-2.07, 7.21, 42.09], [0.37, 7.21, 41.21], [-2.08, 7.21, 39.28], [0.36, 7.21, 38.4], [-0.86, 5.1, 36.71], [-2.07, 7.21, 35.02], [0.37, 7.21, 34.14], [-2.08, 7.21, 32.21], [0.36, 7.21, 31.35], [-0.86, 5.1, 29.66], [-2.06, 7.2, 27.78], [0.39, 7.23, 27.28], [-2.08, 2.99, 53.18], [0.36, 2.99, 52.6], [-0.85, 0.87, 50.81], [-2.07, 2.98, 49.14], [0.37, 2.99, 48.29], [-2.08, 2.98, 46.35], [0.36, 2.99, 45.47], [-0.85, 0.87, 43.78], [-2.07, 2.99, 42.09], [0.37, 2.99, 41.21], [-2.08, 2.98, 39.28], [0.36, 2.99, 38.4], [-0.85, 0.87, 36.71], [-2.07, 2.99, 35.02], [0.37, 2.99, 34.14], [-2.08, 2.98, 32.21], [0.36, 2.98, 31.34], [-0.85, 0.86, 29.66], [-2.07, 2.97, 28.02], [0.32, 2.99, 27.22], [-5.74, 9.32, 53.18], [-3.3, 9.32, 52.6], [-4.51, 7.21, 50.81], [-5.73, 9.32, 49.14], [-3.3, 9.32, 48.29], [-5.74, 9.32, 46.35], [-3.3, 9.32, 45.47], [-4.52, 7.21, 43.78], [-5.73, 9.32, 42.09], [-3.3, 9.32, 41.21], [-5.74, 9.32, 39.28], [-3.3, 9.32, 38.4], [-4.52, 7.21, 36.71], [-5.73, 9.32, 35.02], [-3.3, 9.32, 34.14], [-5.74, 9.32, 32.21], [-3.3, 9.32, 31.33], [-4.5, 7.21, 29.64], [-5.71, 9.32, 27.98], [-3.27, 9.35, 27.24], [-5.74, 5.1, 53.18], [-3.3, 5.1, 52.6], [-4.51, 2.98, 50.81], [-5.73, 5.1, 49.14], [-3.29, 5.1, 48.29], [-5.74, 5.1, 46.35], [-3.3, 5.1, 45.47], [-4.51, 2.98, 43.78], [-5.73, 5.1, 42.09], [-3.29, 5.1, 41.21], [-5.74, 5.1, 39.28], [-3.3, 5.1, 38.4], [-4.51, 2.98, 36.71], [-5.73, 5.1, 35.02], [-3.29, 5.1, 34.14], [-5.74, 5.1, 32.21], [-3.3, 5.1, 31.34], [-4.52, 2.99, 29.65], [-5.71, 5.15, 27.83], [-3.27, 5.05, 27.25], [-9.4, 7.21, 53.18], [-6.96, 7.21, 52.6], [-8.17, 5.1, 50.81], [-9.39, 7.21, 49.14], [-6.95, 7.21, 48.29], [-9.4, 7.21, 46.35], [-6.96, 7.21, 45.47], [-8.17, 5.1, 43.78], [-9.39, 7.21, 42.09], [-6.95, 7.21, 41.21], [-9.4, 7.21, 39.28], [-6.96, 7.21, 38.4], [-8.17, 5.1, 36.71], [-9.39, 7.21, 35.02], [-6.95, 7.21, 34.14], [-9.4, 7.21, 32.21], [-6.96, 7.21, 31.33], [-8.17, 5.1, 29.64], [-9.42, 7.18, 27.75], [-6.96, 7.27, 27.29]], "largest_force_eV_per_A": 0.053}, "run_times": ["structure search with the learned potential PET-MAD and D3 (240 atoms): 624 s on 16 vCPUs (AMD EPYC).", "r²SCAN+rVV10 potentials and edges of a bulk crystal in our DFT code, 2 runs (5 to 8 atoms): 6 s each on 16 vCPUs (AMD EPYC).", "HSE06 band edges of a bulk crystal in our DFT code, 2 runs (5 to 8 atoms): 8 to 10 s each on 16 vCPUs (AMD EPYC).", "r²SCAN+rVV10 relaxation of a slab in our DFT code, 3 runs (120 to 240 atoms): 101 to 990 s each on 16 vCPUs (AMD EPYC).", "r²SCAN+rVV10 single point of a slab in our DFT code (240 atoms): 238 s on 60 vCPUs (AMD EPYC).", "r²SCAN+rVV10 single point of a slab in our DFT code, 2 runs (120 atoms): 95 to 135 s each on 16 vCPUs (AMD EPYC)."]}